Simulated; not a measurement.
{"material": "P4₂/mnm TiO₂(100) on R-3m CuRhO₂(01-12)", "family": "junctions of semiconductors and insulators", "design": {"substrate": "CuRhO2", "film": "TiO2", "fit": 1}, "method": "One abrupt interface between two stoichiometric slabs in vacuum, at 0 K, with the film strained to the substrate. Indices are on the axes of each space group's standard setting. Each crystal was relaxed beforehand in r²SCAN+rVV10 in VASP. The learned potential PET-MAD ranked its faces and endings, and with D3 chose the arrangement, and but for magnetic metals and some other magnets set the film's thinning and inner displacements and each slab's far face, which DFT holds as they are. r²SCAN+rVV10 in our DFT code (PAW, 480 eV, dipole correction) relaxed up to 6 Å on each side of the interface, and the same atoms of each slab alone, for up to three pairs of endings. The values are those of the pair with the highest work of separation less the cost of its two cuts, which is the potential's less what the bare slabs gain in DFT. Band edges are those of the unstrained bulk crystals in HSE06, plus any spin–orbit shift from r²SCAN in VASP, lined up by the atoms' potentials in each slab's middle, and followed to the interface along any field there.", "check_against_measurements": {"summary": "The valence offsets were compared with published measurements on 103 pairs, whatever face was measured, and the conduction offsets on 40, many of them derived from measured gaps. They were 0.91 and 0.93 eV off (root mean square). Half of the valence offsets were within 0.38 eV, but 19 missed by over 1 eV, and the worst by 3.9 eV. Sorted afterwards, those with a face that is said to be made neutral by a partly filled plane, or with a warning of a field, did no better than predicting no change, and those with a gap of over 6 eV were about 1.2 eV off. The work and the dipole are unchecked. About a fifth of the library was added after this comparison: most of its magnets, ordered alloys and semimetals, every crystal of over 24 atoms, and those with Pr, Nd or a noble gas.", "properties": {"valence offset": {"bar": "missed, with a mean error in a change of 0.92 eV, against a bar of 0.35 and 1.76 for predicting no change", "least_change_taken_as_resolved": "0.95 eV"}, "conduction offset": {"bar": "missed, with a mean error in a change of 0.70 eV, against a bar of 0.35 and 1.42 for predicting no change", "least_change_taken_as_resolved": "0.95 eV"}}}, "known_limit": "Our DFT code often warns that a k-mesh, which is shifted off Γ, lacks the crystal's symmetry. For 107 bulk crystals with that warning, the HSE06 gaps were within 0.1 eV of VASP's. Its effect on the slabs is untested.", "warnings": ["Nothing tests how far the two crystals would react in time, or whether this interface could be grown. Other faces, endings or oxygen contents can give very different values."], "substrate": {"formula": "CuRhO2", "space_group": "R-3m", "lattice_lengths_A": [3.072, 3.072, 17.074], "face": "(01-12)", "cells_in_the_ending": 1, "outer_planes_before_relaxing": "O, CuRh at 0.5 Å, O at 1.1 Å, O at 2.5 Å", "on_the_relaxed_bare_face": "each element's outermost atom lies at a depth of 0.0 Å for O, 0.5 Å for Rh and 0.6 Å for Cu", "hse06_gap_eV": 2.29, "r2scan_rvv10_gap_without_spin_orbit_coupling_eV": 1.0, "spin_orbit_coupling_included": true, "bare_ionisation_energy_eV": 5.81, "bare_electron_affinity_eV": 3.52}, "film": {"formula": "TiO2", "space_group": "P4_2/mnm", "lattice_lengths_A": [4.587, 4.587, 2.957], "face": "(100)", "cells_in_the_ending": 1, "outer_planes_before_relaxing": "O, Ti at 0.9 Å, O at 1.8 Å, O at 2.3 Å", "on_the_relaxed_bare_face": "each element's outermost atom lies at a depth of 0.0 Å for O and 1.0 Å for Ti", "note": "The lattice lengths are the unstrained crystal's, and the bare levels the strained film's.", "hse06_gap_eV": 3.37, "r2scan_rvv10_gap_without_spin_orbit_coupling_eV": 2.21, "spin_orbit_coupling_included": false, "bare_ionisation_energy_eV": 8.37, "bare_electron_affinity_eV": 5.0}, "fit": "4 cells of TiO₂(100) on 3 of CuRhO₂(01-12), with [001] along [01-1-1], in 54.9 Å² and 204 atoms; the film is strained by +0.8% and +0.4% in the plane and −0.7% along its normal", "values": {"valence_offset_eV": -1.6, "conduction_offset_eV": -0.52, "work_of_separation_J_per_m2": 1.16, "shortest_distance_across_A": 1.96, "interface_dipole_eV": 0.96, "alignment": "staggered (type II), with the lower conduction edge in TiO₂ and the higher valence edge in CuRhO₂"}, "standard_errors": {}, "definitions": {"valence_offset_eV": "The film's valence edge less the substrate's.", "conduction_offset_eV": "The film's conduction edge less the substrate's.", "work_of_separation_J_per_m2": "The energy to part the interface into two relaxed slabs, with the film still strained.", "shortest_distance_across_A": "The shortest distance between an atom of the substrate and one of the film.", "interface_dipole_eV": "How far joining raises the film's levels against the substrate's, from where a common vacuum level puts them."}, "search": ["the learned potential PET-MAD, with D3's dispersion, relaxed 32 placings, and has a work of separation of 1.25 J/m² for this one", "CuRhO₂ ends, before relaxing and in one cell of its face, in O, CuRh at 0.5 Å, O at 1.1 Å, O at 2.5 Å", "TiO₂ ends, before relaxing and in one cell of its face, in O, Ti at 0.9 Å, O at 1.8 Å, O at 2.3 Å"], "other_endings": [], "bonding": "shortest distance across 1.96 Å (O–Rh, the film's atom first); contacts within 1.17 times their covalent radii and 0.7 Å of both atoms' shortest: O–Rh 3.6 per nm² at 1.96–2.01 Å, Ti–O 3.6 per nm² at 2.08 Å, O–Cu 1.8 per nm² at 2.28 Å", "structure": {"cell_A": [[0.0, 5.961, 0.0], [-9.216, 0.0, 0.0], [0.0, 0.0, 53.76]], "symbols": "O Cu Rh O O Cu Rh O O Cu Rh O O Cu Rh O O Cu Rh O O Cu Rh O O Cu Rh O O Cu Rh O O Cu Rh O O Cu Rh O O Cu Rh O O Cu Rh O O Cu Rh O O Cu Rh O O Cu Rh O O Cu Rh O O Cu Rh O O Cu Rh O O Cu Rh O O Cu Rh O O Cu Rh O O Cu Rh O O Cu Rh O O Cu Rh O O Cu Rh O O Cu Rh O O Cu Rh O O Ti O O Ti O O Ti O O Ti O O Ti O O Ti O O Ti O O Ti O O Ti O O Ti O O Ti O O Ti O O Ti O O Ti O O Ti O O Ti O O Ti O O Ti O O Ti O O Ti O O Ti O O Ti O O Ti O O Ti O O Ti O O Ti O O Ti O O Ti O O Ti O O Ti O O Ti O O Ti O", "substrate_atoms": 108, "positions_from_the_learned_potential_A": [[-6.15, 1.34, 6.69], [-6.15, 5.63, 7.35], [-4.61, 2.52, 7.16], [-6.15, 3.83, 7.68], [-4.61, 2.16, 9.12], [-4.61, 0.38, 9.59], [-6.14, 3.39, 9.68], [-4.61, 4.62, 10.22], [-6.14, 2.96, 11.69], [-6.14, 1.21, 12.23], [-4.61, 4.19, 12.23], [-6.14, 5.43, 12.77], [-4.61, 3.75, 14.23], [-4.61, 2.0, 14.77], [-6.14, 4.98, 14.77], [-4.61, 0.26, 15.31], [-6.14, 4.54, 16.77], [-6.14, 2.8, 17.31], [-4.61, 5.78, 17.31], [-6.14, 1.05, 17.85], [-4.61, 5.33, 19.31], [-4.61, 3.59, 19.85], [-6.14, 0.61, 19.85], [-4.61, 1.84, 20.39], [-3.07, 0.16, 21.85], [-6.14, 4.38, 22.39], [-4.61, 1.4, 22.39], [-6.14, 2.63, 22.93], [-4.61, 0.97, 24.39], [-4.59, 5.19, 24.95], [-6.14, 2.21, 24.91], [-4.57, 3.43, 25.44], [-3.03, 1.75, 26.98], [-6.11, 5.91, 27.24], [-4.64, 3.01, 27.43], [-6.19, 4.2, 27.79], [-3.08, 1.34, 6.69], [-3.08, 5.63, 7.35], [-1.54, 2.52, 7.16], [-3.08, 3.83, 7.68], [-1.54, 2.16, 9.12], [-1.53, 0.38, 9.59], [-3.07, 3.39, 9.68], [-1.54, 4.62, 10.22], [-3.07, 2.96, 11.69], [-3.07, 1.21, 12.23], [-1.54, 4.19, 12.23], [-3.07, 5.43, 12.77], [-1.54, 3.75, 14.23], [-1.54, 2.0, 14.77], [-3.07, 4.98, 14.77], [-1.54, 0.26, 15.31], [-3.07, 4.54, 16.77], [-3.07, 2.8, 17.31], [-1.54, 5.78, 17.31], [-3.07, 1.05, 17.85], [-1.54, 5.33, 19.31], [-1.54, 3.59, 19.85], [-3.07, 0.61, 19.85], [-1.54, 1.84, 20.39], [-0.0, 0.16, 21.85], [-3.07, 4.38, 22.39], [-1.54, 1.4, 22.39], [-3.07, 2.63, 22.93], [-1.52, 0.95, 24.4], [-1.54, 5.19, 25.03], [-3.06, 2.19, 24.95], [-1.56, 3.43, 25.54], [-0.03, 1.75, 26.92], [-3.02, 5.91, 27.43], [-1.5, 3.01, 27.56], [-3.14, 4.21, 28.17], [-0.0, 1.34, 6.69], [-0.0, 5.63, 7.35], [-7.68, 2.52, 7.16], [-0.0, 3.83, 7.68], [-7.68, 2.16, 9.12], [-7.68, 0.38, 9.59], [-0.0, 3.39, 9.68], [-7.68, 4.62, 10.22], [-9.22, 2.96, 11.69], [-9.22, 1.21, 12.23], [-7.68, 4.19, 12.23], [-9.22, 5.43, 12.77], [-7.68, 3.75, 14.23], [-7.68, 2.0, 14.77], [-9.22, 4.98, 14.77], [-7.68, 0.26, 15.31], [-9.22, 4.54, 16.77], [-9.22, 2.8, 17.31], [-7.68, 5.78, 17.31], [-9.22, 1.05, 17.85], [-7.68, 5.33, 19.31], [-7.68, 3.59, 19.85], [-9.22, 0.61, 19.85], [-7.68, 1.84, 20.39], [-6.14, 0.16, 21.85], [-9.22, 4.38, 22.39], [-7.68, 1.4, 22.39], [-9.22, 2.63, 22.93], [-7.69, 0.97, 24.39], [-7.69, 5.22, 25.06], [-0.01, 2.21, 24.94], [-7.69, 3.42, 25.49], [-6.11, 1.73, 26.85], [-0.01, 5.91, 27.29], [-7.64, 2.96, 27.43], [-9.07, 4.2, 27.98], [-7.49, 4.26, 47.07], [-7.01, 5.75, 46.1], [-5.81, 4.27, 45.3], [-8.23, 5.76, 44.75], [-0.04, 4.27, 43.87], [-5.45, 5.76, 42.97], [-7.74, 4.27, 42.49], [-6.92, 5.75, 41.57], [-6.03, 4.27, 40.67], [-8.34, 5.76, 40.2], [-0.0, 4.26, 39.3], [-5.49, 5.75, 38.39], [-7.8, 4.26, 37.93], [-6.92, 5.75, 37.02], [-6.03, 4.27, 36.11], [-8.34, 5.76, 35.65], [-0.0, 4.26, 34.74], [-5.49, 5.74, 33.8], [-7.77, 4.26, 33.24], [-6.98, 5.82, 32.47], [-5.85, 4.24, 31.4], [-8.15, 5.72, 30.89], [-0.17, 4.31, 30.09], [-5.0, 5.92, 29.21], [-2.88, 4.26, 47.07], [-2.4, 5.75, 46.1], [-1.21, 4.27, 45.3], [-3.62, 5.76, 44.75], [-4.65, 4.27, 43.87], [-0.84, 5.76, 42.97], [-3.14, 4.27, 42.49], [-2.31, 5.75, 41.57], [-1.43, 4.27, 40.67], [-3.73, 5.76, 40.2], [-4.61, 4.26, 39.3], [-0.88, 5.75, 38.39], [-3.19, 4.26, 37.93], [-2.31, 5.75, 37.02], [-1.43, 4.27, 36.11], [-3.73, 5.76, 35.65], [-4.61, 4.26, 34.74], [-0.86, 5.74, 33.87], [-3.14, 4.26, 33.4], [-2.3, 5.73, 32.56], [-1.28, 4.28, 31.62], [-3.45, 5.67, 31.04], [-4.48, 4.31, 29.98], [-0.9, 5.91, 29.4], [-7.49, 1.28, 47.07], [-7.01, 2.77, 46.1], [-5.81, 1.29, 45.3], [-8.23, 2.78, 44.75], [-0.04, 1.29, 43.87], [-5.45, 2.78, 42.97], [-7.74, 1.29, 42.49], [-6.92, 2.77, 41.57], [-6.03, 1.29, 40.67], [-8.34, 2.78, 40.2], [-0.0, 1.28, 39.3], [-5.49, 2.77, 38.39], [-7.8, 1.28, 37.93], [-6.92, 2.77, 37.02], [-6.03, 1.29, 36.11], [-8.34, 2.78, 35.65], [-0.0, 1.28, 34.74], [-5.47, 2.78, 33.79], [-7.83, 1.29, 33.23], [-6.83, 2.92, 32.28], [-5.91, 1.28, 31.58], [-8.11, 2.82, 30.78], [-0.12, 1.28, 30.42], [-5.04, 2.6, 29.3], [-2.88, 1.28, 47.07], [-2.4, 2.77, 46.1], [-1.21, 1.29, 45.3], [-3.62, 2.78, 44.75], [-4.65, 1.29, 43.87], [-0.84, 2.78, 42.97], [-3.14, 1.29, 42.49], [-2.31, 2.77, 41.57], [-1.43, 1.29, 40.67], [-3.73, 2.78, 40.2], [-4.61, 1.28, 39.3], [-0.88, 2.77, 38.39], [-3.19, 1.28, 37.93], [-2.31, 2.77, 37.02], [-1.43, 1.29, 36.11], [-3.73, 2.78, 35.65], [-4.61, 1.28, 34.74], [-0.85, 2.79, 33.87], [-3.2, 1.28, 33.34], [-2.3, 2.8, 32.51], [-1.27, 1.27, 31.79], [-3.43, 2.8, 31.04], [-4.49, 1.25, 30.47], [-1.03, 2.64, 29.47]], "relaxed_positions_A": [[-6.15, 1.34, 6.69], [-6.15, 5.63, 7.35], [-4.61, 2.52, 7.16], [-6.15, 3.83, 7.68], [-4.61, 2.16, 9.12], [-4.61, 0.38, 9.59], [-6.14, 3.39, 9.68], [-4.61, 4.62, 10.22], [-6.14, 2.96, 11.69], [-6.14, 1.21, 12.23], [-4.61, 4.19, 12.23], [-6.14, 5.43, 12.77], [-4.61, 3.75, 14.23], [-4.61, 2.0, 14.77], [-6.14, 4.98, 14.77], [-4.61, 0.26, 15.31], [-6.14, 4.54, 16.77], [-6.14, 2.8, 17.31], [-4.61, 5.78, 17.31], [-6.14, 1.05, 17.85], [-4.61, 5.33, 19.31], [-4.61, 3.59, 19.85], [-6.14, 0.61, 19.85], [-4.61, 1.84, 20.39], [-3.07, 0.16, 21.85], [-6.14, 4.38, 22.39], [-4.61, 1.4, 22.39], [-6.14, 2.63, 22.93], [-4.61, 0.97, 24.38], [-4.59, 5.19, 24.95], [-6.14, 2.21, 24.91], [-4.57, 3.43, 25.45], [-3.03, 1.75, 26.97], [-6.13, 5.89, 27.23], [-4.65, 3.0, 27.44], [-6.2, 4.17, 27.78], [-3.08, 1.34, 6.69], [-3.08, 5.63, 7.35], [-1.54, 2.52, 7.16], [-3.08, 3.83, 7.68], [-1.54, 2.16, 9.12], [-1.53, 0.38, 9.59], [-3.07, 3.39, 9.68], [-1.54, 4.62, 10.22], [-3.07, 2.96, 11.69], [-3.07, 1.21, 12.23], [-1.54, 4.19, 12.23], [-3.07, 5.43, 12.77], [-1.54, 3.75, 14.23], [-1.54, 2.0, 14.77], [-3.07, 4.98, 14.77], [-1.54, 0.26, 15.31], [-3.07, 4.54, 16.77], [-3.07, 2.8, 17.31], [-1.54, 5.78, 17.31], [-3.07, 1.05, 17.85], [-1.54, 5.33, 19.31], [-1.54, 3.59, 19.85], [-3.07, 0.61, 19.85], [-1.54, 1.84, 20.39], [0.0, 0.16, 21.85], [-3.07, 4.38, 22.39], [-1.54, 1.4, 22.39], [-3.07, 2.63, 22.93], [-1.53, 0.95, 24.39], [-1.55, 5.19, 25.02], [-3.06, 2.19, 24.95], [-1.57, 3.43, 25.53], [-0.05, 1.73, 26.91], [-2.99, 5.91, 27.41], [-1.5, 3.0, 27.55], [-3.14, 4.22, 28.2], [-0.0, 1.34, 6.69], [-0.0, 5.63, 7.35], [-7.68, 2.52, 7.16], [-0.0, 3.83, 7.68], [-7.68, 2.16, 9.12], [-7.68, 0.38, 9.59], [-0.0, 3.39, 9.68], [-7.68, 4.62, 10.22], [-9.22, 2.96, 11.69], [-9.22, 1.21, 12.23], [-7.68, 4.19, 12.23], [-9.22, 5.43, 12.77], [-7.68, 3.75, 14.23], [-7.68, 2.0, 14.77], [-9.22, 4.98, 14.77], [-7.68, 0.26, 15.31], [-9.22, 4.54, 16.77], [-9.22, 2.8, 17.31], [-7.68, 5.78, 17.31], [-9.22, 1.05, 17.85], [-7.68, 5.33, 19.31], [-7.68, 3.59, 19.85], [-9.22, 0.61, 19.85], [-7.68, 1.84, 20.39], [-6.14, 0.16, 21.85], [-9.22, 4.38, 22.39], [-7.68, 1.4, 22.39], [-9.22, 2.63, 22.93], [-7.69, 0.97, 24.4], [-7.7, 5.22, 25.06], [-0.02, 2.21, 24.94], [-7.7, 3.42, 25.51], [-6.1, 1.72, 26.85], [-0.02, 5.89, 27.25], [-7.64, 2.92, 27.44], [-9.07, 4.19, 27.97], [-7.45, 4.22, 47.05], [-6.97, 5.71, 46.08], [-5.77, 4.23, 45.28], [-8.19, 5.71, 44.73], [-0.0, 4.22, 43.85], [-5.41, 5.71, 42.95], [-7.7, 4.22, 42.47], [-6.88, 5.71, 41.56], [-5.99, 4.23, 40.65], [-8.3, 5.71, 40.19], [0.04, 4.22, 39.28], [-5.45, 5.71, 38.37], [-7.76, 4.22, 37.91], [-6.88, 5.71, 37.0], [-5.99, 4.23, 36.1], [-8.3, 5.71, 35.63], [0.04, 4.22, 34.73], [-5.46, 5.71, 33.82], [-7.76, 4.23, 33.25], [-6.95, 5.78, 32.45], [-5.84, 4.22, 31.45], [-8.11, 5.68, 30.87], [-0.13, 4.29, 30.03], [-5.04, 5.87, 29.23], [-2.84, 4.22, 47.05], [-2.36, 5.71, 46.08], [-1.16, 4.23, 45.28], [-3.58, 5.71, 44.73], [-4.61, 4.22, 43.85], [-0.8, 5.71, 42.95], [-3.1, 4.22, 42.47], [-2.27, 5.71, 41.56], [-1.39, 4.23, 40.65], [-3.69, 5.71, 40.19], [-4.57, 4.22, 39.28], [-0.84, 5.71, 38.37], [-3.15, 4.22, 37.91], [-2.27, 5.71, 37.0], [-1.39, 4.23, 36.1], [-3.69, 5.71, 35.63], [-4.57, 4.22, 34.73], [-0.85, 5.7, 33.88], [-3.12, 4.22, 33.37], [-2.21, 5.64, 32.48], [-1.24, 4.23, 31.62], [-3.41, 5.65, 31.0], [-4.36, 4.28, 29.88], [-0.9, 5.86, 29.42], [-7.45, 1.24, 47.05], [-6.97, 2.73, 46.08], [-5.77, 1.25, 45.28], [-8.19, 2.73, 44.73], [-0.0, 1.24, 43.85], [-5.41, 2.73, 42.95], [-7.7, 1.24, 42.47], [-6.88, 2.73, 41.56], [-5.99, 1.25, 40.65], [-8.3, 2.73, 40.19], [0.04, 1.24, 39.28], [-5.45, 2.72, 38.37], [-7.76, 1.24, 37.91], [-6.88, 2.73, 37.0], [-5.99, 1.25, 36.1], [-8.3, 2.73, 35.63], [0.04, 1.24, 34.73], [-5.44, 2.75, 33.81], [-7.82, 1.22, 33.25], [-6.79, 2.91, 32.25], [-5.89, 1.25, 31.6], [-8.08, 2.77, 30.79], [-0.08, 1.25, 30.39], [-5.05, 2.56, 29.31], [-2.84, 1.24, 47.05], [-2.36, 2.73, 46.08], [-1.16, 1.25, 45.28], [-3.58, 2.73, 44.73], [-4.61, 1.24, 43.85], [-0.8, 2.73, 42.95], [-3.1, 1.24, 42.47], [-2.27, 2.73, 41.56], [-1.39, 1.25, 40.65], [-3.69, 2.73, 40.19], [-4.57, 1.24, 39.28], [-0.84, 2.72, 38.37], [-3.15, 1.24, 37.91], [-2.27, 2.73, 37.0], [-1.39, 1.25, 36.1], [-3.69, 2.73, 35.63], [-4.57, 1.24, 34.73], [-0.84, 2.75, 33.88], [-3.18, 1.23, 33.32], [-2.3, 2.72, 32.51], [-1.22, 1.23, 31.78], [-3.4, 2.75, 31.02], [-4.49, 1.21, 30.46], [-1.0, 2.61, 29.46]], "largest_force_eV_per_A": 0.072}, "run_times": ["structure search with the learned potential PET-MAD and D3 (204 atoms): 413 s on 16 vCPUs (AMD EPYC).", "r²SCAN+rVV10 potentials and edges of a bulk crystal in our DFT code, 2 runs (4 to 6 atoms): 4 to 7 s each on 16 vCPUs (AMD EPYC).", "HSE06 band edges of a bulk crystal in our DFT code, 2 runs (4 to 6 atoms): 6 to 7 s each on 16 vCPUs (AMD EPYC).", "r²SCAN+rVV10 relaxation of a slab in our DFT code, 3 runs (96 to 204 atoms): 119 to 1,242 s each on 16 vCPUs (AMD EPYC).", "r²SCAN+rVV10 single point of a slab in our DFT code, 3 runs (96 to 204 atoms): 32 to 301 s each on 16 vCPUs (AMD EPYC, Intel Xeon)."]}